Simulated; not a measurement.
{"material": "Pca2₁ CoAsS(010) on Fm-3m K₂O(111)", "family": "junctions of semiconductors and insulators", "design": {"substrate": "K2O", "film": "CoAsS", "fit": 1}, "method": "One abrupt interface between two stoichiometric slabs in vacuum, at 0 K, with the film strained to the substrate. Indices are on the axes of each space group's standard setting. Each crystal was relaxed beforehand in r²SCAN+rVV10 in VASP. The learned potential PET-MAD ranked its faces and endings, and with D3 chose the arrangement, and but for magnetic metals and some other magnets set the film's thinning and inner displacements and each slab's far face, which DFT holds as they are. r²SCAN+rVV10 in our DFT code (PAW, 480 eV, dipole correction) relaxed up to 6 Å on each side of the interface, and the same atoms of each slab alone, for up to three pairs of endings. The values are those of the pair with the highest work of separation less the cost of its two cuts, which is the potential's less what the bare slabs gain in DFT. Band edges are those of the unstrained bulk crystals in HSE06, plus any spin–orbit shift from r²SCAN in VASP, lined up by the atoms' potentials in each slab's middle, and followed to the interface along any field there.", "check_against_measurements": {"summary": "The valence offsets were compared with published measurements on 103 pairs, whatever face was measured, and the conduction offsets on 40, many of them derived from measured gaps. They were 0.91 and 0.93 eV off (root mean square). Half of the valence offsets were within 0.38 eV, but 19 missed by over 1 eV, and the worst by 3.9 eV. Sorted afterwards, those with a face that is said to be made neutral by a partly filled plane, or with a warning of a field, did no better than predicting no change, and those with a gap of over 6 eV were about 1.2 eV off. The work and the dipole are unchecked. About a fifth of the library was added after this comparison: most of its magnets, ordered alloys and semimetals, every crystal of over 24 atoms, and those with Pr, Nd or a noble gas.", "properties": {"valence offset": {"bar": "missed, with a mean error in a change of 0.92 eV, against a bar of 0.35 and 1.76 for predicting no change", "least_change_taken_as_resolved": "0.95 eV"}, "conduction offset": {"bar": "missed, with a mean error in a change of 0.70 eV, against a bar of 0.35 and 1.42 for predicting no change", "least_change_taken_as_resolved": "0.95 eV"}}}, "known_limit": "Our DFT code often warns that a k-mesh, which is shifted off Γ, lacks the crystal's symmetry. For 107 bulk crystals with that warning, the HSE06 gaps were within 0.1 eV of VASP's. Its effect on the slabs is untested.", "warnings": ["Nothing tests how far the two crystals would react in time, or whether this interface could be grown. Other faces, endings or oxygen contents can give very different values."], "caution": "Some of these results are doubtful; see the notes after them.", "substrate": {"formula": "K2O", "space_group": "Fm-3m", "lattice_lengths_A": [6.331, 6.331, 6.331], "face": "(111)", "cells_in_the_ending": 1, "outer_planes_before_relaxing": "K, O at 0.9 Å, K at 1.8 Å", "on_the_relaxed_bare_face": "each element's outermost atom lies at a depth of 0.0 Å for K and 1.0 Å for O", "hse06_gap_eV": 3.22, "r2scan_rvv10_gap_without_spin_orbit_coupling_eV": 2.21, "spin_orbit_coupling_included": false, "bare_ionisation_energy_eV": 2.75, "bare_electron_affinity_eV": -0.47}, "film": {"formula": "CoAsS", "space_group": "Pca2_1", "lattice_lengths_A": [5.544, 5.55, 5.539], "face": "(010)", "cells_in_the_ending": 1, "outer_planes_before_relaxing": "S₂, Co₂ at 0.6 Å, As₂ at 1.3 Å, As₂ at 2.8 Å", "on_the_relaxed_bare_face": "each element's outermost atom lies at a depth of 0.0 Å for S, 0.8 Å for Co and 1.3 Å for As", "note": "The lattice lengths are the unstrained crystal's, and the bare levels the strained film's.", "hse06_gap_eV": 1.78, "r2scan_rvv10_gap_without_spin_orbit_coupling_eV": 1.12, "spin_orbit_coupling_included": true, "bare_ionisation_energy_eV": 6.13, "bare_electron_affinity_eV": 4.34}, "fit": "3 cells of CoAsS(010) on 5 of K₂O(111), with [101] along [1-21], in 86.8 Å² and 219 atoms; the film is strained by −1.1% and −4.8% in the plane and +1.2% along its normal", "values": {"valence_offset_eV": -0.55, "conduction_offset_eV": -1.98, "work_of_separation_J_per_m2": 0.5, "shortest_distance_across_A": 3.07, "interface_dipole_eV": 2.83, "alignment": "staggered (type II), with the lower conduction edge in CoAsS and the higher valence edge in K₂O"}, "standard_errors": {}, "definitions": {"valence_offset_eV": "The film's valence edge less the substrate's.", "conduction_offset_eV": "The film's conduction edge less the substrate's.", "work_of_separation_J_per_m2": "The energy to part the interface into two relaxed slabs, with the film still strained.", "shortest_distance_across_A": "The shortest distance between an atom of the substrate and one of the film.", "interface_dipole_eV": "How far joining raises the film's levels against the substrate's, from where a common vacuum level puts them."}, "search": ["the learned potential PET-MAD, with D3's dispersion, relaxed 32 placings, and has a work of separation of 0.69 J/m² for this one", "K₂O ends, before relaxing and in one cell of its face, in K, O at 0.9 Å, K at 1.8 Å", "CoAsS ends, before relaxing and in one cell of its face, in S₂, Co₂ at 0.6 Å, As₂ at 1.3 Å, As₂ at 2.8 Å"], "other_endings": [], "bonding": "shortest distance across 3.07 Å (S–K, the film's atom first); contacts within 1.17 times their covalent radii and 0.7 Å of both atoms' shortest: S–K 9.2 per nm² at 3.07–3.60 Å, Co–K 3.5 per nm² at 3.47–3.66 Å", "structure": {"cell_A": [[0.0, 7.754, 0.0], [-11.193, -3.877, 0.0], [0.0, 0.0, 53.76]], "symbols": "K O K K O K K O K K O K K O K K O K K O K K O K K O K K O K K O K K O K K O K K O K K O K K O K K O K K O K K O K K O K K O K K O K K O K K O K K O K S S Co Co As As As As Co Co S S S S Co Co As As As As Co Co S S S S Co Co As As As As Co Co S S S S Co Co As As As As Co Co S S S S Co Co As As As As Co Co S S S S Co Co As As As As Co Co S S S S Co Co As As As As Co Co S S S S Co Co As As As As Co Co S S S S Co Co As As As As Co Co S S S S Co Co As As As As Co Co S S S S Co Co As As As As Co Co S S S S Co Co As As As As Co Co S S", "substrate_atoms": 75, "positions_from_the_learned_potential_A": [[-6.71, 1.28, 6.69], [-8.95, 2.58, 7.74], [-8.95, -0.0, 8.64], [-8.96, 2.58, 10.47], [-8.95, -0.0, 11.38], [-6.72, 1.29, 12.28], [-8.95, -0.0, 14.11], [-6.72, 1.29, 15.02], [-8.95, 2.58, 15.93], [-6.72, 1.29, 17.76], [-8.95, 2.58, 18.6], [-8.96, 0.02, 19.61], [-8.95, 2.6, 21.55], [-8.98, 0.01, 22.25], [-6.68, 1.37, 23.5], [-2.24, 1.28, 6.69], [-4.48, 2.58, 7.74], [-4.47, -0.0, 8.64], [-4.48, 2.58, 10.47], [-4.47, -0.0, 11.38], [-2.24, 1.29, 12.28], [-4.48, 0.0, 14.11], [-2.24, 1.29, 15.02], [-4.48, 2.58, 15.93], [-2.24, 1.29, 17.76], [-4.48, 2.59, 18.59], [-4.48, -0.02, 19.57], [-4.5, 2.58, 21.39], [-4.47, 0.05, 22.17], [-2.35, 1.35, 23.4], [-4.48, 5.16, 6.69], [-6.72, -1.3, 7.74], [-6.71, 3.87, 8.64], [-6.72, -1.3, 10.47], [-6.71, 3.87, 11.38], [-4.48, 5.17, 12.28], [-6.72, 3.88, 14.11], [-4.48, 5.17, 15.02], [-6.72, -1.29, 15.93], [-4.48, 5.17, 17.76], [-6.73, -1.29, 18.6], [-6.75, 3.89, 19.6], [-6.74, -1.25, 21.52], [-6.7, 3.9, 22.22], [-4.43, 5.11, 23.26], [-8.95, -2.59, 6.69], [-11.19, -1.3, 7.74], [-11.19, 3.87, 8.64], [-0.0, 2.58, 10.47], [-11.19, 3.87, 11.38], [-8.95, -2.58, 12.28], [-0.0, 0.0, 14.11], [-8.95, -2.58, 15.02], [0.0, 2.58, 15.93], [-8.95, -2.58, 17.76], [-11.19, -1.29, 18.59], [-11.17, 3.88, 19.57], [-11.19, -1.31, 21.49], [-11.18, -3.87, 22.18], [-8.96, -2.54, 23.57], [-11.19, 1.28, 6.69], [-2.24, 6.46, 7.74], [-2.24, 3.87, 8.64], [-2.24, 6.46, 10.47], [-2.24, 3.87, 11.38], [-0.0, 5.17, 12.28], [-2.24, 3.88, 14.11], [0.0, 5.17, 15.02], [-2.24, 6.46, 15.93], [0.0, 5.17, 17.76], [-2.24, 6.46, 18.59], [-2.22, 3.88, 19.57], [-2.19, 6.49, 21.47], [-2.23, 3.89, 22.17], [-11.18, 1.24, 23.5], [-10.32, 0.36, 47.06], [-9.42, -2.59, 47.07], [-7.56, -1.7, 46.32], [-11.16, -1.56, 46.31], [-1.01, 0.33, 45.76], [-1.91, 3.3, 45.75], [-0.06, 5.24, 44.24], [-10.35, -1.59, 44.23], [-1.89, 0.37, 43.49], [-9.42, 4.18, 43.5], [-0.08, 7.07, 42.88], [-0.97, 2.29, 42.88], [-10.3, 0.36, 41.45], [-9.41, -2.62, 41.45], [-7.56, -1.62, 40.82], [-0.04, 2.31, 40.82], [-1.04, 0.36, 40.08], [-1.94, 3.32, 40.07], [-0.08, 5.26, 38.65], [-10.37, -1.58, 38.64], [-1.91, 0.37, 37.9], [-9.42, 4.2, 37.91], [-0.09, 7.07, 37.27], [-0.97, 2.29, 37.27], [-10.3, 0.36, 35.84], [-9.41, -2.62, 35.84], [-7.56, -1.62, 35.2], [-0.04, 2.31, 35.21], [-1.04, 0.36, 34.47], [-1.94, 3.32, 34.46], [-0.08, 5.26, 33.03], [-10.37, -1.58, 33.03], [-1.91, 0.37, 32.29], [-9.42, 4.2, 32.29], [-0.09, 7.07, 31.65], [-0.97, 2.29, 31.66], [-10.3, 0.35, 30.22], [-9.41, -2.62, 30.23], [-7.55, -1.64, 29.61], [-0.02, 2.31, 29.61], [-1.01, 0.35, 28.89], [-1.93, 3.3, 28.86], [-0.05, 5.23, 27.35], [-10.32, -1.6, 27.36], [-1.82, 0.39, 26.8], [-9.44, 4.12, 26.8], [-0.11, 7.13, 26.02], [-0.98, 2.32, 26.04], [-6.59, 4.24, 47.06], [-5.69, 1.29, 47.07], [-3.83, 2.18, 46.32], [-7.42, 2.31, 46.31], [-8.47, 0.33, 45.76], [-9.38, 3.3, 45.75], [-7.52, -2.52, 44.24], [-6.61, 2.29, 44.23], [-9.35, 0.37, 43.49], [-5.69, 0.31, 43.5], [-7.55, -0.68, 42.88], [-8.43, 2.29, 42.88], [-6.57, 4.23, 41.45], [-5.68, 1.25, 41.45], [-3.83, 2.26, 40.82], [-7.5, 2.31, 40.82], [-8.5, 0.36, 40.08], [-9.4, 3.32, 40.07], [-7.54, -2.5, 38.65], [-6.64, 2.3, 38.64], [-9.37, 0.37, 37.9], [-5.69, 0.32, 37.91], [-7.55, -0.68, 37.27], [-8.43, 2.29, 37.27], [-6.57, 4.23, 35.84], [-5.68, 1.25, 35.84], [-3.83, 2.26, 35.2], [-7.5, 2.31, 35.21], [-8.5, 0.36, 34.47], [-9.4, 3.32, 34.46], [-7.54, -2.5, 33.03], [-6.64, 2.3, 33.03], [-9.37, 0.37, 32.29], [-5.69, 0.32, 32.29], [-7.55, -0.68, 31.65], [-8.43, 2.29, 31.66], [-6.56, 4.23, 30.22], [-5.68, 1.26, 30.23], [-3.82, 2.25, 29.6], [-7.49, 2.31, 29.61], [-8.48, 0.35, 28.87], [-9.39, 3.3, 28.87], [-7.52, -2.54, 27.35], [-6.61, 2.27, 27.33], [-9.29, 0.38, 26.78], [-5.7, 0.24, 26.79], [-7.56, -0.65, 26.01], [-8.48, 2.31, 26.02], [-2.86, 0.36, 47.06], [-1.96, 5.17, 47.07], [-0.1, 6.05, 46.32], [-3.69, 6.19, 46.31], [-4.74, 4.21, 45.76], [-5.65, -0.58, 45.75], [-3.79, 1.36, 44.24], [-2.88, 6.16, 44.23], [-5.62, 4.25, 43.49], [-1.96, 4.18, 43.5], [-3.81, 3.2, 42.88], [-4.7, -1.58, 42.88], [-2.83, 0.36, 41.45], [-1.95, 5.13, 41.45], [-0.1, 6.14, 40.82], [-3.77, 6.19, 40.82], [-4.77, 4.23, 40.08], [-5.67, -0.56, 40.07], [-3.81, 1.38, 38.65], [-2.91, 6.17, 38.64], [-5.64, 4.25, 37.9], [-1.96, 4.2, 37.91], [-3.82, 3.19, 37.27], [-4.7, -1.58, 37.27], [-2.83, 0.36, 35.84], [-1.95, 5.13, 35.84], [-0.1, 6.14, 35.2], [-3.77, 6.19, 35.21], [-4.77, 4.23, 34.47], [-5.67, -0.56, 34.46], [-3.81, 1.38, 33.03], [-2.91, 6.17, 33.03], [-5.64, 4.25, 32.29], [-1.96, 4.2, 32.29], [-3.82, 3.19, 31.65], [-4.7, -1.58, 31.66], [-2.84, 0.36, 30.23], [-1.95, 5.13, 30.23], [-0.09, 6.12, 29.61], [-3.75, 6.19, 29.62], [-4.74, 4.23, 28.87], [-5.66, -0.58, 28.87], [-3.79, 1.35, 27.35], [-2.86, 6.15, 27.36], [-5.56, 4.25, 26.78], [-1.97, 4.12, 26.78], [-3.83, 3.23, 25.99], [-4.73, -1.56, 26.09]], "relaxed_positions_A": [[-6.71, 1.28, 6.69], [-8.95, 2.58, 7.74], [-8.95, -0.0, 8.64], [-8.96, 2.58, 10.47], [-8.95, -0.0, 11.38], [-6.72, 1.29, 12.28], [-8.95, 0.0, 14.11], [-6.72, 1.29, 15.02], [-8.95, 2.58, 15.93], [-6.72, 1.29, 17.76], [-8.95, 2.58, 18.64], [-8.96, 0.01, 19.6], [-8.96, 2.6, 21.52], [-8.99, 0.0, 22.26], [-6.68, 1.36, 23.47], [-2.24, 1.28, 6.69], [-4.48, 2.58, 7.74], [-4.47, -0.0, 8.64], [-4.48, 2.58, 10.47], [-4.47, -0.0, 11.38], [-2.24, 1.29, 12.28], [-4.48, 0.0, 14.11], [-2.24, 1.29, 15.02], [-4.48, 2.58, 15.93], [-2.24, 1.29, 17.76], [-4.48, 2.59, 18.63], [-4.49, -0.02, 19.56], [-4.49, 2.58, 21.38], [-4.47, 0.03, 22.18], [-2.32, 1.32, 23.37], [-4.48, 5.16, 6.69], [-6.72, -1.3, 7.74], [-6.71, 3.87, 8.64], [-6.72, -1.3, 10.47], [-6.71, 3.87, 11.38], [-4.48, 5.17, 12.28], [-6.72, 3.88, 14.11], [-4.48, 5.17, 15.02], [-6.72, -1.29, 15.93], [-4.48, 5.17, 17.76], [-6.73, -1.29, 18.65], [-6.74, 3.89, 19.59], [-6.75, -1.26, 21.51], [-6.71, 3.89, 22.24], [-4.43, 5.12, 23.24], [-8.95, -2.59, 6.69], [-11.19, -1.3, 7.74], [-11.19, 3.87, 8.64], [-0.0, 2.58, 10.47], [-11.19, 3.87, 11.38], [-8.95, -2.58, 12.28], [0.0, 0.0, 14.11], [-8.95, -2.58, 15.02], [0.0, 2.58, 15.93], [-8.95, -2.58, 17.76], [-11.19, -1.29, 18.63], [-11.17, 3.88, 19.56], [-11.19, -1.31, 21.46], [-11.19, -3.86, 22.19], [-8.97, -2.55, 23.54], [-11.19, 1.28, 6.69], [-2.24, 6.46, 7.74], [-2.24, 3.87, 8.64], [-2.24, 6.46, 10.47], [-2.24, 3.87, 11.38], [0.0, 5.17, 12.28], [-2.24, 3.88, 14.11], [0.0, 5.17, 15.02], [-2.24, 6.46, 15.93], [0.0, 5.17, 17.76], [-2.23, 6.46, 18.63], [-2.22, 3.88, 19.56], [-2.2, 6.48, 21.43], [-2.23, 3.88, 22.18], [-11.2, 1.24, 23.47], [-10.3, 0.35, 47.07], [-9.4, -2.6, 47.09], [-7.54, -1.72, 46.33], [-11.13, -1.58, 46.33], [-0.99, 0.31, 45.77], [-1.89, 3.28, 45.77], [-0.04, 5.22, 44.26], [-10.32, -1.61, 44.25], [-1.87, 0.35, 43.51], [-9.4, 4.17, 43.52], [-0.06, 7.06, 42.9], [-0.95, 2.28, 42.9], [-10.28, 0.34, 41.47], [-9.39, -2.64, 41.47], [-7.54, -1.63, 40.84], [-0.02, 2.29, 40.84], [-1.02, 0.34, 40.1], [-1.92, 3.3, 40.09], [-0.05, 5.24, 38.67], [-10.35, -1.6, 38.66], [-1.89, 0.35, 37.92], [-9.4, 4.18, 37.92], [-0.07, 7.05, 37.29], [-0.95, 2.28, 37.29], [-10.28, 0.34, 35.85], [-9.39, -2.64, 35.85], [-7.54, -1.63, 35.22], [-0.02, 2.29, 35.22], [-1.02, 0.34, 34.48], [-1.92, 3.3, 34.47], [-0.05, 5.24, 33.05], [-10.35, -1.6, 33.04], [-1.89, 0.35, 32.3], [-9.4, 4.18, 32.31], [-0.07, 7.05, 31.67], [-0.95, 2.28, 31.67], [-10.28, 0.34, 30.24], [-9.39, -2.64, 30.25], [-7.54, -1.63, 29.61], [-0.02, 2.3, 29.61], [-1.01, 0.34, 28.9], [-1.91, 3.29, 28.88], [-0.05, 5.25, 27.38], [-10.34, -1.61, 27.38], [-1.84, 0.38, 26.82], [-9.43, 4.13, 26.81], [-0.12, 7.13, 26.03], [-0.99, 2.33, 26.05], [-6.57, 4.23, 47.07], [-5.67, 1.27, 47.09], [-3.81, 2.16, 46.33], [-7.4, 2.3, 46.33], [-8.45, 0.31, 45.77], [-9.35, 3.28, 45.77], [-7.5, -2.53, 44.26], [-6.59, 2.27, 44.25], [-9.33, 0.35, 43.51], [-5.67, 0.29, 43.52], [-7.52, -0.7, 42.9], [-8.41, 2.28, 42.9], [-6.54, 4.22, 41.47], [-5.66, 1.24, 41.47], [-3.81, 2.25, 40.84], [-7.48, 2.29, 40.84], [-8.48, 0.34, 40.1], [-9.38, 3.3, 40.09], [-7.52, -2.51, 38.67], [-6.62, 2.28, 38.66], [-9.35, 0.35, 37.92], [-5.67, 0.31, 37.92], [-7.53, -0.7, 37.29], [-8.41, 2.28, 37.29], [-6.54, 4.22, 35.85], [-5.66, 1.24, 35.85], [-3.81, 2.25, 35.22], [-7.48, 2.29, 35.22], [-8.48, 0.34, 34.48], [-9.38, 3.3, 34.47], [-7.52, -2.51, 33.05], [-6.62, 2.28, 33.04], [-9.35, 0.35, 32.3], [-5.67, 0.31, 32.31], [-7.53, -0.7, 31.67], [-8.41, 2.28, 31.67], [-6.55, 4.22, 30.24], [-5.66, 1.24, 30.25], [-3.81, 2.25, 29.61], [-7.48, 2.29, 29.61], [-8.47, 0.34, 28.89], [-9.37, 3.29, 28.9], [-7.52, -2.51, 27.39], [-6.63, 2.27, 27.37], [-9.31, 0.38, 26.79], [-5.69, 0.25, 26.81], [-7.57, -0.64, 26.02], [-8.48, 2.32, 26.04], [-2.84, 0.35, 47.07], [-1.94, 5.15, 47.09], [-0.07, 6.04, 46.33], [-3.67, 6.18, 46.33], [-4.72, 4.19, 45.77], [-5.62, -0.6, 45.77], [-3.77, 1.34, 44.26], [-2.86, 6.15, 44.25], [-5.6, 4.23, 43.51], [-1.94, 4.17, 43.52], [-3.79, 3.18, 42.9], [-4.68, -1.6, 42.9], [-2.81, 0.34, 41.47], [-1.93, 5.12, 41.47], [-0.07, 6.12, 40.84], [-3.75, 6.17, 40.84], [-4.75, 4.22, 40.1], [-5.65, -0.57, 40.09], [-3.79, 1.36, 38.67], [-2.89, 6.16, 38.66], [-5.62, 4.23, 37.92], [-1.94, 4.18, 37.92], [-3.8, 3.18, 37.29], [-4.68, -1.6, 37.29], [-2.81, 0.34, 35.85], [-1.93, 5.12, 35.85], [-0.07, 6.12, 35.22], [-3.75, 6.17, 35.22], [-4.75, 4.22, 34.48], [-5.65, -0.57, 34.47], [-3.79, 1.36, 33.05], [-2.89, 6.16, 33.04], [-5.62, 4.23, 32.3], [-1.94, 4.18, 32.31], [-3.8, 3.18, 31.67], [-4.68, -1.6, 31.67], [-2.82, 0.34, 30.25], [-1.93, 5.12, 30.25], [-0.08, 6.12, 29.61], [-3.75, 6.17, 29.62], [-4.74, 4.21, 28.89], [-5.64, -0.59, 28.9], [-3.79, 1.37, 27.39], [-2.88, 6.15, 27.39], [-5.58, 4.25, 26.8], [-1.96, 4.13, 26.79], [-3.85, 3.23, 26.01], [-4.74, -1.55, 26.1]], "largest_force_eV_per_A": 0.016}, "notes_on_the_results": {"warnings": ["Alone, the slab of K₂O has states deep in its gap, as a face that isn't fully reconstructed does. Its bare levels, the dipole and the work may therefore be far from a real surface's, and so may the line-up where the crystals hardly bond.", "The joined cell has next to no gap in r²SCAN, so the offsets depend on how the states there are filled."]}, "run_times": ["structure search with the learned potential PET-MAD and D3 (219 atoms): 350 s on 16 vCPUs (Intel Xeon).", "r²SCAN+rVV10 potentials and edges of a bulk crystal in our DFT code, 2 runs (3 to 12 atoms): 8 to 11 s each on 16 vCPUs (AMD EPYC, Intel Xeon).", "HSE06 band edges of a bulk crystal in our DFT code, 2 runs (3 to 12 atoms): 5 to 16 s each on 16 vCPUs (AMD EPYC).", "r²SCAN+rVV10 relaxation of a slab in our DFT code, 3 runs (75 to 219 atoms): 80 to 1,145 s each on 16 vCPUs (AMD EPYC, Intel Xeon).", "r²SCAN+rVV10 single point of a slab in our DFT code, 3 runs (75 to 219 atoms): 50 to 1,076 s each on 16 vCPUs (AMD EPYC, Intel Xeon)."]}